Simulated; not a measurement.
{"formula": "CmMnSbO", "space_group": "P4/nmm", "property": "Bader charges", "method": {"name": "r²SCAN, with Bader's analysis of the density", "program": "our DFT code", "known_error": "In our tests on over 100 crystals, our DFT code's and VASP's mean charges of an element differed by 0.01 e in the median, and by about 0.3 e at most, in perchlorates, where our DFT code's match a calculation with all the electrons."}, "notes": ["A Bader charge is not an oxidation state: in a salt it's usually smaller, and in an alloy it also counts how the atoms share the space.", "Our own script averages the atoms' charges, and gives any maximum of the density on a bond between two like atoms of a non-metal or metalloid to those atoms.", "The values leave out spin–orbit coupling.", "The remaining notes are on the crystal's structure and ground state.", "Nearly all the compounds of Cm from which the hull is built are copies of like elements' compounds, so a missing competing phase is likelier than usual.", "r²SCAN can choose the wrong magnetic order, or give one to a crystal that really has none."], "caution": "The crystal's structure or ground state is in some doubt; see the notes after the results.", "structure": {"origin_choice": 2, "cell": {"a": 4.138, "c": 9.503}, "sites": [["Cm", "2c", 0.25, 0.25, 0.3833], ["Mn", "2a", 0.75, 0.25, 0], ["Sb", "2c", 0.25, 0.25, 0.8153], ["O", "2b", 0.75, 0.25, 0.5]], "relaxed_in": "r²SCAN", "starting_structure": "a guess, made by putting other elements into another crystal's structure, with its cell estimated from like compounds, by learned potentials and a fit to DFT's volumes"}, "values": {"mean_charges_e": {"Cm": 1.96, "Mn": 0.61, "Sb": -1.23, "O": -1.35}, "mean_basin_volumes_Å3": {"Cm": 19.1, "Mn": 15.0, "Sb": 34.4, "O": 12.8}}, "ground_state": {"method": "r²SCAN", "program": "our DFT code", "energy_above_hull_meV_per_atom": 0, "magnetic_order": "antiferromagnetic", "kind_of_order_is_decided_in_this_method": false}, "notes_on_the_results": {"notes": ["The remaining notes are on the crystal's structure and ground state.", "Without a U, the gap in r²SCAN of a compound with moments on an open d shell can be several times too narrow.", "Its orders lie further apart than couplings of spins could put them, mostly by their fillings of the 5f orbitals, so the order is in doubt."]}, "run_times": {"this_property": ["Our DFT code, r²SCAN single point with Bader charges (8 atoms, 252 k-points, spin-polarised): 1.7 min on 4 vCPUs (Intel Xeon)."]}}